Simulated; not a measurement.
{"formula": "Ni8RuS8", "space_group": "Fm-3m", "property": "orbital make-up of the electronic states", "method": {"name": "r²SCAN, with Löwdin's projections of the states", "program": "our DFT code", "known_error": "In our tests on 61 crystals, our DFT code and VASP agreed within 0.05 eV on a centre and 1 point on a share nine times in ten, but another choice of orbitals often changes a share by 10 to 60% of itself, and typically moves a centre by 0.1 eV, or by 0.3 for an early metal's d and 0.7 for a metal's p."}, "notes": ["Our DFT code projects the states on free atoms' orbitals, made orthogonal by Löwdin's method, and our own script averages over energy, so counts and shares are approximate.", "A shell's centre is the mean energy of the middle 80% of its filled states, over all its element's atoms, and its marks are the means around their 10% and 90% points. Its count includes its share of the bonds, so a formally empty shell has one too.", "Energies are from the Fermi level, and states are counted down to −12 eV, or −17 for S 3p. A shell may have gaps between its marks, so its centre is a mean and needn't be a level. Weight in a distant band can pull a mark far out, and the centre too.", "Densities of states are of both spins, and are converged to about 5%, except beside narrow peaks and in dips. Those at the Fermi level are averaged over about 0.1 eV, so beside a steep edge they take in its tail.", "The rest of the states lies in shells that aren't named, such as most elements' outer s, or in no orbital, as between the atoms. Most metals' empty p shells aren't projected on, so their neighbours' counts and shares take in part of that weight."], "caution": "The crystal's structure or ground state is in some doubt; see the notes after the results.", "structure": {"cell": {"a": 9.94}, "sites": [["Ni", "32f", 0.3737, 0.3737, 0.3737], ["Ru", "4a", 0, 0, 0], ["S", "8c", 0.25, 0.25, 0.25], ["S", "24e", 0.2401, 0, 0]], "relaxed_in": "r²SCAN", "starting_structure": "a guess, made by putting other elements into another crystal's structure, and relaxing or resizing it with learned potentials"}, "values": {"filled_shells": {"Ni 3d": {"electrons_per_atom": 8.8, "centre_eV": -2.59, "lower_mark_eV": -5.2, "upper_mark_eV": -1.1}, "Ru 4d": {"electrons_per_atom": 7.0, "centre_eV": -3.1, "lower_mark_eV": -6.8, "upper_mark_eV": -1.6}, "S 3p": {"electrons_per_atom": 4.5, "centre_eV": -5.48, "lower_mark_eV": -7.3, "upper_mark_eV": -1.9}}, "states_at_the_fermi_level_per_eV_per_atom": 0.76, "mean_states_per_eV_per_atom_in_ranges_from_the_fermi_level": {"−1.5 to 0 eV": 0.6, "−0.3 to 0 eV": 0.6, "0 to 0.3 eV": 0.92, "0 to 1.5 eV": 0.58}, "shares_at_the_fermi_level_percent": {"Ni 3d": 58, "S 3p": 34, "Ru 4d": 3, "the rest": 5}, "states_at_the_fermi_level_per_eV_per_atom_of_its_element": {"Ni 3d": 0.93, "Ru 4d": 0.44, "S 3p": 0.55}}, "ground_state": {"method": "r²SCAN", "program": "our DFT code", "energy_above_hull_meV_per_atom": 0, "magnetic_order": "ferromagnetic", "kind_of_order_is_decided_in_this_method": false}, "notes_on_the_results": {"notes": ["Within 1.5 eV of the Fermi level the density of states, per eV and atom and averaged over about 0.1 eV, is highest (1.38) at the lower end of that range. Within 1.5 eV of the Fermi level it is lowest (0.089) at +1.20 eV.", "The remaining notes are on the crystal's structure and ground state.", "The magnetic order is undecided, since the lowest states are too close to rank with confidence. DFT often gives a metal weak moments that the real one lacks, so this one's may not be real."]}, "run_times": {"this_property": ["Our DFT code, r²SCAN single point with density of states (17 atoms, 6×6×6 k-mesh, 12×12×12 k-mesh for the density of states, spin-polarised): 45 s on 16 vCPUs (AMD EPYC)."]}}